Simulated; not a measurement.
{"series": "Adsorption of the hydrides of Ge, As, Se and Br on β-Si₃N₄(0001) with 6.0 OH and 6.0 NH per nm²", "what_changes": "the element", "about": "These values are gathered from the members' own records, and the series may have further members that aren't given here. A pair of members is compared in the methods that have both. The methods disagree on it if two put it in opposite orders, each by more than any stated margin, and it's otherwise too close to tell if one is within that margin. Signs are counted likewise. A percentage is null where the mean size is within the margin. Agreement between methods doesn't show that they're right.", "quantities": [{"quantity": "adsorption energy, in eV", "methods_and_checks": ["Plane-wave PAW DFT, with one adsorbate in a periodic slab's cell. A learned potential proposed the poses, r²SCAN+rVV10 relaxed the best, and the other functionals took its lowest structure, which they relaxed again on metals and left as it was elsewhere, so another form may be lower in them. Each value is for the lowest structure found in which the adsorbate stays whole, counted from the clean slab and the free adsorbate, and is negative for binding. A member that reacted in every start, or in effect in its lowest structure, is missing. Reactions weren't searched for and no barrier was calculated, so a member with no remark on a lower product may be only metastable too. Members can also differ in their cell, as each one's coverage shows, and unlike surfaces in their slab's thickness and in how fully they're ended."], "members": [{"member": "GeH4", "note": "0.7 per nm²; no bond to the surface; counted from a metastable form of the clean slab; its class is unchecked against measurements", "r²SCAN+rVV10": -0.27, "rev-vdW-DF2": -0.21, "RPBE-D3": -0.26, "HSE06-D3": -0.33, "ωB97M-V": -0.31}, {"member": "AsH3", "note": "0.7 per nm²; no bond to the surface; counted from a metastable form of the clean slab; its class is unchecked against measurements", "r²SCAN+rVV10": -0.3, "rev-vdW-DF2": -0.24, "RPBE-D3": -0.27, "HSE06-D3": -0.38, "ωB97M-V": -0.33}, {"member": "HBr", "note": "0.7 per nm²; hydrogen-bonded; counted from a metastable form of the clean slab; its class is unchecked against measurements", "r²SCAN+rVV10": -0.33, "rev-vdW-DF2": -0.29, "RPBE-D3": -0.26, "HSE06-D3": -0.35, "ωB97M-V": -0.24}], "agreement": {"margin": 0.05, "all methods": {"on_each_member's_sign": {"agree": 3, "disagree": 0}, "on_each_pair's_order": {"agree": 0, "disagree": 1, "too_close_to_tell": 2}}, "rev-vdW-DF2 against r²SCAN+rVV10": {"on_each_member's_sign": {"agree": 3, "disagree": 0}, "on_each_pair's_order": {"agree": 1, "disagree": 0, "too_close_to_tell": 2}, "mean_difference": 0.0533, "mean_absolute_difference_as_percent_of_the_mean_size": 17.8, "mean_absolute_difference_in_changes_between_members_as_percent_of_their_mean_size": null}, "RPBE-D3 against r²SCAN+rVV10": {"on_each_member's_sign": {"agree": 3, "disagree": 0}, "on_each_pair's_order": {"agree": 0, "disagree": 0, "too_close_to_tell": 3}, "mean_difference": 0.0367, "mean_absolute_difference_as_percent_of_the_mean_size": 12.2, "mean_absolute_difference_in_changes_between_members_as_percent_of_their_mean_size": null}, "HSE06-D3 against r²SCAN+rVV10": {"on_each_member's_sign": {"agree": 3, "disagree": 0}, "on_each_pair's_order": {"agree": 0, "disagree": 0, "too_close_to_tell": 3}, "mean_difference": -0.0533, "mean_absolute_difference_as_percent_of_the_mean_size": 17.8, "mean_absolute_difference_in_changes_between_members_as_percent_of_their_mean_size": null}, "ωB97M-V against r²SCAN+rVV10": {"on_each_member's_sign": {"agree": 3, "disagree": 0}, "on_each_pair's_order": {"agree": 0, "disagree": 1, "too_close_to_tell": 2}, "mean_difference": 0.00667, "mean_absolute_difference_as_percent_of_the_mean_size": 17.8, "mean_absolute_difference_in_changes_between_members_as_percent_of_their_mean_size": null}}}]}